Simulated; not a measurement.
{"formula": "FrLiCdPo2", "space_group": "I-4m2", "property": "band gap", "method": {"name": "HSE06, without phonons or spin–orbit coupling, but for the values that name the coupling", "program": "dft", "known_error": "We have no test against measurement on compounds of Po or At, and in our tests on 56 of Tl, Pb or Bi, HSE06 without spin–orbit coupling missed the measured gap by 0.5 eV on average, and was usually too wide."}, "notes": ["The change that spin–orbit coupling makes to the gap is from HSE06 made self-consistent with it.", "The gap with the coupling is the one to compare with measurement.", "In our tests on 16 gaps under 4 eV, HSE06 with the coupling was 0.2 eV narrower than measured on average, and it can be 1 eV narrower in an ionic crystal.", "The remaining notes are on the crystal's structure and ground state.", "Nearly all the compounds of Fr and Po from which the hull is built are copies of like elements' compounds, so a missing competing phase is likelier than usual.", "The ground state's two gaps alone don't show whether spin–orbit coupling has inverted the bands."], "caution": "Some of these results are doubtful; see the notes after them.", "values": {"band_gap_eV": 1.31, "gap_type": "direct", "valence_top_at": "Γ", "conduction_bottom_at": "Γ", "least_direct_gap_eV": 1.31, "band_gap_with_spin_orbit_eV": 0.5, "least_direct_gap_with_spin_orbit_eV": 0.5}, "structure": {"cell": {"a": 4.752, "c": 16.031}, "sites": [["Fr", "2a", 0, 0, 0], ["Li", "2c", 0, 0.5, 0.25], ["Cd", "2d", 0, 0.5, 0.75], ["Po", "4e", 0, 0, 0.3584]], "relaxed_in": "r²SCAN+rVV10", "starting_structure": "a guess, made by putting other elements into another crystal's structure, with its cell estimated from like compounds, by learned potentials and a fit to DFT's volumes"}, "ground_state": {"method": "r²SCAN+rVV10", "program": "dft", "energy_above_hull_meV_per_atom": 0, "band_gap_eV": 1.09, "band_gap_with_spin_orbit_eV": 0.38, "magnetic_order": "none"}, "notes_on_the_results": {"notes": ["In so narrow a gap the coupling may have inverted the bands, which this calculation doesn't check."]}, "run_times": {"this_property": ["HSE06 single point with band energies (5 atoms, 147 k-points, bands at 2 k-points): 61 s on 16 vCPUs (Intel Xeon).", "HSE06+SOC single point (5 atoms, 147 k-points): 2.1 h on 32 vCPUs (Intel Xeon).", "Together these used 69 vCPU-hours."]}}